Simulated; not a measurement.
{"reaction": "Pt(MeCp)(CH3)3 + CH3CH(CH3)OH → Pt(CH3CH(CH3)O)(MeCp)(CH3)2 + CH4", "what": "Protolysis in the gas: the CH3CH(CH3)O of CH3CH(CH3)OH takes the place of CH3 on Pt, and that leaves with its H.", "abbreviations": {"MeCp": "methylcyclopentadienyl, C6H7", "CH3CH(CH3)O": "isopropoxide"}, "about": "One reaction of two uncharged molecules in the gas. The first is a precursor for atomic layer or chemical vapour deposition, a fragment of one or the product of its earlier exchanges, and the other a co-reactant, etchant, by-product or radical that it may meet. Such reactions run where doses overlap, and are only analogues of those on a surface. The reaction was listed by rule, so the same pair may react faster in another way, and its molecules may never have been made. Each is taken as a monomer, though some, such as BH3 and many of Al's, dimerise. Formulas show which atoms are joined, and no multiple bonds.", "method": {"program": "PySCF 2.15.1, in Gaussian basis sets with density fitting. Elements beyond Kr have scalar-relativistic core potentials, and lighter ones no relativity.", "search": "The learned potential OrbMol-v2 searched each molecule's shapes, conformers and spins. It sought the path from random guesses with the bonds half made, and by drawing the free molecules together, and followed each saddle down on both sides. Isomers of one complex are taken to interconvert freely.", "structures": "The lowest few forms of each molecule and the lowest path's saddles were relaxed in ωB97X-D3(BJ), in def2-TZVP with def2-SVP on C and H. So were that path's intermediates, and the reactants' complex and the deepest one where the potential binds them by over 34 kJ/mol, in one whole spin. That functional also gave the harmonic vibrations (by finite differences), the dipoles, the Mayer bond orders and the Hirshfeld charges, whose free atoms are spherical, spin-restricted Hartree–Fock ones.", "energies": "Single points on those structures in def2-TZVPD, with no counterpoise correction. ωB97M-V is the main method, and each molecule has the spin that is lowest in it. Open shells are unrestricted, and so is a singlet saddle, pair's complex or molecule with a partly filled d shell, where ωB97X-D3(BJ) finds that lower. Those states were tested for stability only in that functional, from which the others start. The d⁰ molecules of Cr, Ru and Os were tested too, unless a doubt says otherwise, but are taken as open shells only where all four functionals prefer that by 8 kJ/mol or more, since exact exchange favours it. Other singlet molecules are restricted and untested. r²SCAN has no exact exchange, and usually puts barriers too low. Spin–orbit coupling is left out, but for the levels of free O, OH and halogen atoms, which are from separate first-order PBE0 runs in our DFT code.", "thermal_terms": "Ideal gases at 1 bar, of rigid rotors with unscaled harmonic vibrations, each in one conformer. The entropy of modes under about 100 cm⁻¹ is damped by Grimme's formula. All the methods share these terms.", "rates": "Transition-state theory from the free reactants over each saddle, with Eckart's tunnelling. That is in series with their meeting, as hard spheres 5 Å across, and with the products' parting, by detailed balance with such a meeting (or for a single product, with its falling apart at kT/h). They're forward rates, in the limit of high pressure, with any complex in a steady state. An error of 10 kJ/mol changes one eightfold at 300 °C. The shared entropies' error can be tenfold too, and isn't in the spread."}, "known_errors": ["Against measurements on small molecules, ωB97M-V missed three of our five marks. Its reaction enthalpies are off by 7 kJ/mol on average (8%) in 27 cases with no transition metal, which passed, and by 20 (24%) in 14 with one, which missed. Its 16 rates of abstraction are off threefold on average, which passed. Its 12 other rates are off twentyfold, and their changes between like cases by 106%, which missed. The worst are its only two of transition metals: Ti(NMe2)4 with NH3 is ten million times too slow, for no known reason, and Fe(CO)4 with H2, which changes spin, 20,000 times too fast. Its 20 activation energies are off by 7 kJ/mol (42%), which missed. In that order CCSD(T), which lacks that Ti case, is off by 6%, 16%, elevenfold, eightfold and 21%. Four more cases have no calculated rate. Nearly all the rates are of silanes and germanes, and none is of Mo, W, Ru, Rh or Ir, nor of an exchange between centres, a silylation, an addition to an oxo or a transfer of O.", "In 47 random cases with a rate, most of them small, a separate search from other random starts gave one over ten times higher in 1 (2%), by 300,000 times, and over ten times lower in 2.", "DFT refines only the potential's lowest saddle for a stage, unless that fails. "], "molecules": {"Pt(MeCp)(CH3)3": {"spin": "singlet", "reacting_bonds": ["Pt–C 2.05 Å, order 0.95"], "charges_e": ["Pt +0.49"], "dipole_D": 1.75, "symmetry_number": 1}, "CH3CH(CH3)OH": {"spin": "singlet", "reacting_bonds": ["H–O 0.96 Å, order 0.98"], "dipole_D": 1.7, "symmetry_number": 1}, "Pt(CH3CH(CH3)O)(MeCp)(CH3)2": {"spin": "singlet", "reacting_bonds": ["Pt–O 2.00 Å, order 0.72"], "charges_e": ["Pt +0.54"], "dipole_D": 3.91, "symmetry_number": 1}, "CH4": {"spin": "singlet", "reacting_bonds": ["H–C 1.10 Å, order 1.00"], "dipole_D": 0.0, "symmetry_number": 12}}, "reaction_enthalpy_at_298_K_kJ_mol": {"ωB97M-V": 22.6, "PW6B95-D3(BJ)": 16.8, "PBE0-D3(BJ)": 25.9, "r²SCAN-D4": 10.9, "range": "15.0 kJ/mol, 79% of their mean size", "signs": "agree"}, "of_which_zero_point_kJ_mol": -3.3, "reaction_entropy_at_298_K_J_mol_K": -57.7, "ωB97M-V_reaction_free_energy_at_1_bar_kJ_mol": {"100 °C": 44.1, "200 °C": 49.9, "300 °C": 55.6, "400 °C": 61.4}, "paths": [{"whole_spin": "singlet", "tries": 200, "path": "The lowest found. A lower one may exist.", "stages": [{"saddle_between": "the reactants' complex and the products' complex, by descents on the potential, whose saddle is like this one", "imaginary_mode_cm-1": "1367i", "enthalpy_over_the_free_reactants_at_298_K_kJ_mol": {"ωB97M-V": 179.0, "PW6B95-D3(BJ)": 180.1, "PBE0-D3(BJ)": 166.4, "r²SCAN-D4": 147.6, "range": "32.5 kJ/mol, 19% of their mean size", "signs": "agree"}, "of_which_zero_point_kJ_mol": -8.6, "entropy_at_298_K_J_mol_K": -195.6, "parting": ["Pt–C 2.33 Å, order 0.44", "H–O 1.32 Å, order 0.34"], "forming": ["Pt–O 2.16 Å, order 0.35", "H–C 1.35 Å, order 0.52"], "charge_on_the_first_reactants_atoms_e": 0.16, "structure_Å": "Pt 0.00 0.00 0.00; C -1.45 0.98 -1.55; H -1.70 1.82 -0.89; H -1.37 1.41 -2.56; H -2.28 0.26 -1.58; C -1.34 0.07 1.51; H -1.30 1.08 1.96; H -1.16 -0.66 2.31; H -2.36 -0.08 1.12; C -0.63 -1.85 -0.44; H -1.72 -1.83 -0.58; H -0.36 -2.55 0.36; H -0.12 -2.11 -1.38; C 2.85 -2.12 -0.31; H 2.31 -1.90 -1.25; H 3.91 -2.28 -0.54; H 2.44 -3.07 0.09; C 2.67 -1.00 0.66; C 3.58 -0.06 1.02; H 4.60 0.01 0.65; C 2.97 0.87 1.98; H 3.48 1.72 2.44; C 1.69 0.49 2.22; H 0.99 0.95 2.91; C 1.37 -0.70 1.36; H 0.95 -1.56 1.91; C 2.23 1.36 -3.55; H 1.30 1.81 -3.96; H 2.43 0.43 -4.10; H 3.06 2.06 -3.74; C 2.06 1.08 -2.06; H 3.01 0.65 -1.68; C 1.77 2.35 -1.27; H 1.65 2.12 -0.19; H 0.85 2.84 -1.63; H 2.59 3.07 -1.35; O 1.05 0.10 -1.89; H -0.19 0.57 -1.83"}]}], "rates": {"°C": [100, 200, 300, 400], "log10_rate_constant_cm3_per_molecule_and_s": {"ωB97M-V": [-41.1, -35.9, -32.4, -30.0], "PW6B95-D3(BJ)": [-41.2, -36.0, -32.5, -30.0], "PBE0-D3(BJ)": [-39.3, -34.5, -31.3, -29.0], "r²SCAN-D4": [-36.7, -32.4, -29.6, -27.5], "range": [4.5, 3.6, 2.9, 2.5]}, "ωB97M-V_log10_chance_per_collision": [-31.6, -26.4, -23.0, -20.6], "ωB97M-V_limited_at_300_°C_by": "a saddle", "ωB97M-V_tunnelling_factor_at_the_highest_saddle": [4.6, 2.3, 1.7, 1.5]}, "run_times": ["search over shapes, conformers and spins, with the learned potential OrbMol-v2, 2 runs (26 to 33 atoms): 144 to 174 s each on 16 vCPUs (AMD EPYC, Intel Xeon).", "ωB97X-D3(BJ) relaxations and vibrations, and single points in four functionals, in PySCF (26 atoms): 2,424 s on 8 vCPUs (Intel Xeon).", "search over shapes, conformers and spins, with the learned potential OrbMol-v2, 2 runs (5 to 12 atoms): 9 to 19 s each on 4 vCPUs (AMD EPYC, Intel Xeon).", "ωB97X-D3(BJ) relaxations and vibrations, and single points in four functionals, in PySCF, 2 runs (5 to 12 atoms): 15 to 201 s each on 4 vCPUs (AMD EPYC).", "ωB97X-D3(BJ) relaxations and vibrations, and single points in four functionals, in PySCF (33 atoms): 5,164 s on 16 vCPUs (Intel Xeon).", "search for a reaction's path, with the learned potential OrbMol-v2, 2 runs (38 atoms): 3,074 to 3,154 s each on 16 vCPUs (AMD EPYC).", "ωB97X-D3(BJ) saddle search and vibrations, and single points in four functionals, in PySCF (38 atoms): 4,814 s on 16 vCPUs (AMD EPYC)."]}